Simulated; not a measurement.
{"formula": "TiSe2", "space_group": "P-3m1", "property": "phonon-limited electrical resistivity", "method": {"name": "An attempt at harmonic phonons and their coupling to the electrons by linear response in r²SCAN, without spin–orbit coupling", "program": "dft", "known_error": "In our tests, several metals that have been made had an imaginary phonon in PBEsol, and of the 48 that didn't, three had one in r²SCAN."}, "notes": ["The second relaxation and the linear response have no dispersion forces."], "caution": "The crystal's structure or ground state is in some doubt; see the notes after the results.", "structure": {"cell": {"a": 3.543, "c": 6.083}, "sites": [["Ti", "1a", 0, 0, 0], ["Se", "2d", "1/3", "2/3", 0.2501]], "relaxed_in": "r²SCAN+rVV10", "starting_structure": "a guess, made by putting other elements into another crystal's structure, and relaxing or resizing it with learned potentials"}, "values": {"resistivity_300K_microohm_cm": null}, "ground_state": {"method": "r²SCAN+rVV10", "program": "dft", "energy_above_hull_meV_per_atom": 0, "magnetic_order": "none"}, "notes_on_the_results": {"notes": ["No value is given. In r²SCAN it has an imaginary harmonic phonon, of 4.3i meV at q = (0.5, 0, 0) in the reciprocal axes of the cell that is given. The crystal may distort, or be held by its atoms' own motion, or the functional may be wrong. A mode this small can also come from too few k-points. In that phonon, Ti has 86% of the atoms' mean square displacement and Se 14%. That displacement is 100% in the plane of a and b. Of the mean square motion between Ti and its nearest neighbours (Se), 42% is along the bonds and the rest across them. The run stops at the first phonon past about 2.5i meV, so any that it hadn't reached may be more strongly imaginary. For the linear response, the crystal was first relaxed again in r²SCAN, where its volume is 5.0% larger and its cell's proportions change by 3%.", "The remaining notes are on the crystal's structure and ground state.", "The crystal's relaxation began in space group P-3m1 with 9 atoms in the primitive cell, and ended within 0.03 Å of a smaller cell in that group.", "Only estimates put some other structures of this formula higher, so one may still be lower. They rest on stored DFT results in the DFT code's r²SCAN, shifted by a fit to the scale of the DFT code's r²SCAN+rVV10. Only the shift depends on structures that a learned potential relaxed."]}, "run_times": {"this_property": ["r²SCAN single point (3 atoms, 196 k-points): 4 s on 4 vCPUs (AMD EPYC).", "r²SCAN relaxation (3 atoms, 648 k-points, 6 steps): 11 s on 4 vCPUs (AMD EPYC).", "r²SCAN relaxation (3 atoms, 3,600 k-points, 4 steps): 9 s on 16 vCPUs (AMD EPYC).", "r²SCAN DFPT electron–phonon coupling with its ground state, Boltzmann resistivity and Eliashberg equations, stopped early after an imaginary phonon (3 atoms, 288 k-points, 36-point q-mesh): 64 s on 16 vCPUs (AMD EPYC).", "Together these used 20 vCPU-minutes."]}}